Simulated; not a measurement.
{"material": "F-43m AlP(110) on F-43m TiPtSn(110)", "family": "junctions of semiconductors and insulators", "design": {"substrate": "TiPtSn", "film": "AlP", "fit": 1}, "method": "One abrupt interface between two stoichiometric slabs in vacuum, at 0 K, with the film strained to the substrate. Indices are on the axes of each space group's standard setting. Each crystal was relaxed beforehand in r²SCAN+rVV10 in VASP. The learned potential PET-MAD ranked its faces and endings, and with D3 chose the arrangement, and but for magnetic metals and some other magnets set the film's thinning and inner displacements and each slab's far face, which DFT holds as they are. r²SCAN+rVV10 in our DFT code (PAW, 480 eV, dipole correction) relaxed up to 6 Å on each side of the interface, and the same atoms of each slab alone, for up to three pairs of endings. The values are those of the pair with the highest work of separation less the cost of its two cuts, which is the potential's less what the bare slabs gain in DFT. Band edges are those of the unstrained bulk crystals in HSE06, plus any spin–orbit shift from r²SCAN in VASP, lined up by the atoms' potentials in each slab's middle, and followed to the interface along any field there.", "check_against_measurements": {"summary": "The valence offsets were compared with published measurements on 103 pairs, whatever face was measured, and the conduction offsets on 40, many of them derived from measured gaps. They were 0.91 and 0.93 eV off (root mean square). Half of the valence offsets were within 0.38 eV, but 19 missed by over 1 eV, and the worst by 3.9 eV. Sorted afterwards, those with a face that is said to be made neutral by a partly filled plane, or with a warning of a field, did no better than predicting no change, and those with a gap of over 6 eV were about 1.2 eV off. The work and the dipole are unchecked. About a fifth of the library was added after this comparison: most of its magnets, ordered alloys and semimetals, every crystal of over 24 atoms, and those with Pr, Nd or a noble gas.", "properties": {"valence offset": {"bar": "missed, with a mean error in a change of 0.92 eV, against a bar of 0.35 and 1.76 for predicting no change", "least_change_taken_as_resolved": "0.95 eV"}, "conduction offset": {"bar": "missed, with a mean error in a change of 0.70 eV, against a bar of 0.35 and 1.42 for predicting no change", "least_change_taken_as_resolved": "0.95 eV"}}}, "known_limit": "Our DFT code often warns that a k-mesh, which is shifted off Γ, lacks the crystal's symmetry. For 107 bulk crystals with that warning, the HSE06 gaps were within 0.1 eV of VASP's. Its effect on the slabs is untested.", "warnings": ["Nothing tests how far the two crystals would react in time, or whether this interface could be grown. Other faces, endings or oxygen contents can give very different values."], "caution": "Some of these results are doubtful; see the notes after them.", "substrate": {"formula": "TiPtSn", "space_group": "F-43m", "lattice_lengths_A": [6.178, 6.178, 6.178], "face": "(110)", "cells_in_the_ending": 1, "outer_planes_before_relaxing": "TiPtSn, TiPtSn at 2.2 Å", "on_the_relaxed_bare_face": "each element's outermost atom lies at a depth of 0.0 Å for Sn, 0.4 Å for Ti and 0.4 Å for Pt", "hse06_gap_eV": 1.21, "r2scan_rvv10_gap_without_spin_orbit_coupling_eV": 0.99, "spin_orbit_coupling_included": true, "bare_ionisation_energy_eV": 4.86, "bare_electron_affinity_eV": 3.66}, "film": {"formula": "AlP", "space_group": "F-43m", "lattice_lengths_A": [5.464, 5.464, 5.464], "face": "(110)", "cells_in_the_ending": 1, "outer_planes_before_relaxing": "AlP, AlP at 1.9 Å", "on_the_relaxed_bare_face": "each element's outermost atom lies at a depth of 0.0 Å for P and 0.6 Å for Al", "note": "The lattice lengths are the unstrained crystal's, and the bare levels the strained film's.", "hse06_gap_eV": 2.27, "r2scan_rvv10_gap_without_spin_orbit_coupling_eV": 1.86, "spin_orbit_coupling_included": false, "bare_ionisation_energy_eV": 6.17, "bare_electron_affinity_eV": 3.9}, "fit": "4 cells of AlP(110) on 3 of TiPtSn(110), with [1-10] along [1-1-2], in 81.0 Å² and 179 atoms; the film is strained by −2.1% and −2.1% in the plane and +1.4% along its normal", "values": {"valence_offset_eV": -1.04, "conduction_offset_eV": 0.02, "work_of_separation_J_per_m2": 1.78, "shortest_distance_across_A": 2.43, "interface_dipole_eV": 0.27, "alignment": "between types I and II, as the two conduction edges are nearly level"}, "standard_errors": {}, "definitions": {"valence_offset_eV": "The film's valence edge less the substrate's.", "conduction_offset_eV": "The film's conduction edge less the substrate's.", "work_of_separation_J_per_m2": "The energy to part the interface into two relaxed slabs, with the film still strained.", "shortest_distance_across_A": "The shortest distance between an atom of the substrate and one of the film.", "interface_dipole_eV": "How far joining raises the film's levels against the substrate's, from where a common vacuum level puts them."}, "search": ["the learned potential PET-MAD, with D3's dispersion, relaxed 32 placings, and has a work of separation of 1.82 J/m² for this one", "TiPtSn ends, before relaxing and in one cell of its face, in TiPtSn, TiPtSn at 2.2 Å", "AlP ends, before relaxing and in one cell of its face, in AlP, AlP at 1.9 Å"], "other_endings": [], "bonding": "shortest distance across 2.43 Å (P–Pt, the film's atom first); contacts within 1.17 times their covalent radii and 0.7 Å of both atoms' shortest: P–Pt 2.5 per nm² at 2.43–2.52 Å, Al–Pt 2.5 per nm² at 2.47–2.48 Å, P–Ti 4.9 per nm² at 2.48–2.89 Å, P–Sn 1.2 per nm² at 2.68 Å, Al–Sn 4.9 per nm² at 2.80–2.91 Å, Al–Ti 3.7 per nm² at 2.85–3.00 Å", "structure": {"cell_A": [[4.369, 6.178, 0.0], [-8.738, 6.178, 0.0], [0.0, 0.0, 56.0]], "symbols": "Ti Pt Sn Ti Pt Sn Ti Pt Sn Ti Pt Sn Ti Pt Sn Ti Pt Sn Ti Pt Sn Ti Pt Sn Ti Pt Sn Ti Pt Sn Ti Pt Sn Ti Pt Sn Ti Pt Sn Ti Pt Sn Ti Pt Sn Ti Pt Sn Ti Pt Sn Ti Pt Sn Ti Pt Sn Ti Pt Sn Ti Pt Sn Ti Pt Sn Ti Pt Sn Ti Pt Sn Ti Pt Sn Ti Pt Sn Ti Pt Sn Ti Pt Sn Ti Pt Sn Ti Pt Sn Ti Pt Sn Ti Pt Sn Ti Pt Sn Al P Al P Al P Al P Al P Al P Al P Al P Al P Al P Al P Al P Al P Al P Al P Al P Al P Al P Al P Al P Al P Al P Al P Al P Al P Al P Al P Al P Al P Al P Al P Al P Al P Al P Al P Al P Al P Al P Al P Al P", "substrate_atoms": 99, "positions_from_the_learned_potential_A": [[0.0, 6.03, 7.38], [-2.18, 10.73, 7.38], [-4.36, 9.09, 7.02], [-2.18, 9.26, 9.37], [-4.37, 7.71, 9.42], [-2.18, 6.2, 9.45], [-4.37, 6.18, 11.61], [-2.19, 10.81, 11.59], [-0.0, 9.26, 11.59], [-2.18, 9.27, 13.77], [-0.0, 7.72, 13.77], [-2.18, 6.18, 13.77], [-4.37, 12.36, 15.95], [-2.18, 10.81, 15.95], [-4.37, 9.27, 15.95], [-2.18, 9.27, 18.14], [-4.37, 7.72, 18.14], [-2.18, 6.18, 18.14], [-4.37, 6.18, 20.32], [-2.18, 10.81, 20.32], [-4.37, 9.27, 20.32], [-2.18, 9.27, 22.5], [-4.37, 7.72, 22.5], [-2.18, 6.18, 22.5], [-4.35, 6.16, 24.68], [-2.18, 10.79, 24.67], [-4.37, 9.26, 24.69], [-2.15, 9.28, 26.81], [-4.36, 7.61, 26.82], [-2.11, 6.18, 26.95], [-4.47, 6.2, 29.07], [-6.63, 4.78, 28.97], [-4.36, 9.33, 28.77], [-4.37, 6.03, 7.38], [2.19, 4.55, 7.38], [0.0, 2.91, 7.02], [-6.55, 9.26, 9.37], [-0.0, 1.53, 9.42], [-6.55, 6.2, 9.45], [-4.37, 12.36, 11.61], [2.18, 4.63, 11.59], [-4.37, 9.26, 11.59], [2.18, 3.09, 13.77], [-4.37, 7.72, 13.77], [-6.55, 6.18, 13.77], [0.0, 6.18, 15.95], [2.18, 4.63, 15.95], [0.0, 3.09, 15.95], [2.18, 3.09, 18.14], [0.0, 1.54, 18.14], [-6.55, 6.18, 18.14], [0.0, 0.0, 20.32], [2.18, 4.63, 20.32], [0.0, 3.09, 20.32], [-6.55, 9.27, 22.5], [0.0, 1.54, 22.5], [-6.55, 6.18, 22.5], [-0.01, 0.01, 24.65], [2.17, 4.62, 24.66], [-0.03, 3.11, 24.66], [2.14, 3.11, 26.8], [-0.03, 1.57, 26.82], [-6.61, 6.21, 26.79], [-0.08, 0.06, 29.03], [2.21, 4.71, 28.93], [0.09, 3.04, 29.08], [-4.37, 12.21, 7.38], [-2.18, 4.55, 7.38], [0.0, 9.09, 7.02], [-2.18, 3.08, 9.37], [-0.0, 7.71, 9.42], [2.18, 6.2, 9.45], [0.0, 6.18, 11.61], [-2.19, 4.63, 11.59], [-0.0, 3.09, 11.59], [-2.18, 3.09, 13.77], [-0.0, 1.54, 13.77], [2.18, 6.18, 13.77], [-4.37, 6.18, 15.95], [-2.18, 4.63, 15.95], [0.0, 9.27, 15.95], [-2.18, 3.09, 18.14], [0.0, 7.72, 18.14], [2.18, 6.18, 18.14], [0.0, 6.18, 20.32], [-2.18, 4.63, 20.32], [0.0, 9.27, 20.32], [-2.18, 3.09, 22.5], [0.0, 7.72, 22.5], [2.18, 6.18, 22.5], [-0.01, 6.21, 24.7], [-2.18, 4.67, 24.73], [-4.34, 3.1, 24.68], [-2.18, 3.14, 26.94], [0.02, 7.78, 26.9], [2.17, 6.23, 26.77], [0.26, 6.23, 29.24], [-2.2, 4.69, 29.13], [-0.21, 9.29, 29.08], [-3.85, 7.2, 48.35], [-4.03, 5.0, 48.98], [-3.1, 4.35, 46.91], [-5.26, 8.19, 46.8], [-4.18, 7.42, 44.85], [-4.15, 5.08, 44.89], [-3.1, 4.34, 42.92], [-5.26, 8.19, 42.92], [-4.19, 7.43, 40.96], [-4.17, 5.1, 40.96], [-3.1, 4.34, 39.0], [-5.26, 8.19, 39.0], [-4.19, 7.43, 37.04], [-4.17, 5.1, 37.04], [-3.13, 4.33, 35.09], [-5.19, 8.11, 35.03], [-4.11, 7.36, 33.04], [-4.17, 5.02, 33.05], [-2.98, 3.9, 31.32], [-5.1, 8.02, 30.99], [0.52, 4.11, 48.35], [0.34, 1.92, 48.98], [-7.47, 7.43, 46.91], [-0.89, 5.1, 46.8], [0.19, 4.33, 44.85], [0.22, 2.0, 44.89], [-7.47, 7.43, 42.92], [-0.89, 5.1, 42.92], [0.18, 4.34, 40.96], [0.2, 2.01, 40.96], [-7.47, 7.43, 39.0], [-0.89, 5.1, 39.0], [0.18, 4.34, 37.04], [0.2, 2.01, 37.04], [-7.44, 7.48, 35.11], [-0.94, 5.14, 35.09], [0.09, 4.39, 33.12], [0.23, 2.07, 33.17], [-7.49, 7.7, 31.14], [-1.0, 5.39, 31.2], [-1.67, 10.28, 48.35], [-1.85, 8.09, 48.98], [-0.92, 7.43, 46.91], [-3.08, 11.28, 46.8], [-1.99, 10.51, 44.85], [-1.96, 8.17, 44.89], [-0.92, 7.43, 42.92], [-3.08, 11.28, 42.92], [-2.01, 10.52, 40.96], [-1.99, 8.19, 40.96], [-0.92, 7.43, 39.0], [-3.08, 11.28, 39.0], [-2.01, 10.52, 37.04], [-1.99, 8.19, 37.04], [-0.92, 7.47, 35.1], [-3.1, 11.33, 35.1], [-2.1, 10.68, 33.1], [-2.01, 8.36, 33.18], [-0.68, 7.72, 31.42], [-3.22, 11.48, 31.13], [2.7, 7.2, 48.35], [2.52, 5.0, 48.98], [-5.29, 10.52, 46.91], [1.29, 8.19, 46.8], [2.38, 7.42, 44.85], [2.4, 5.08, 44.89], [-5.29, 10.52, 42.92], [1.29, 8.19, 42.92], [2.36, 7.43, 40.96], [2.38, 5.1, 40.96], [-5.29, 10.52, 39.0], [1.29, 8.19, 39.0], [2.36, 7.43, 37.04], [2.38, 5.1, 37.04], [-5.25, 10.43, 35.15], [1.31, 8.17, 35.08], [2.48, 7.26, 33.26], [2.36, 4.94, 33.24], [-5.52, 10.54, 31.16], [1.64, 7.74, 31.2]], "relaxed_positions_A": [[0.0, 6.03, 7.38], [-2.18, 10.73, 7.38], [-4.36, 9.09, 7.02], [-2.18, 9.26, 9.37], [-4.37, 7.71, 9.42], [-2.18, 6.2, 9.45], [-4.37, 6.18, 11.61], [-2.19, 10.81, 11.59], [0.0, 9.26, 11.59], [-2.18, 9.27, 13.77], [0.0, 7.72, 13.77], [-2.18, 6.18, 13.77], [-4.37, 12.36, 15.95], [-2.18, 10.81, 15.95], [-4.37, 9.27, 15.95], [-2.18, 9.27, 18.14], [-4.37, 7.72, 18.14], [-2.18, 6.18, 18.14], [-4.37, 6.18, 20.32], [-2.18, 10.81, 20.32], [-4.37, 9.27, 20.32], [-2.18, 9.27, 22.5], [-4.37, 7.72, 22.5], [-2.18, 6.18, 22.5], [-4.36, 6.17, 24.68], [-2.18, 10.8, 24.66], [-4.37, 9.26, 24.68], [-2.16, 9.27, 26.82], [-4.37, 7.64, 26.83], [-2.13, 6.18, 26.95], [-4.48, 6.19, 29.07], [-6.62, 4.78, 28.98], [-4.35, 9.32, 28.81], [-4.37, 6.03, 7.38], [2.19, 4.55, 7.38], [0.0, 2.91, 7.02], [-6.55, 9.26, 9.37], [-0.0, 1.53, 9.42], [-6.55, 6.2, 9.45], [-4.37, 12.36, 11.61], [2.18, 4.63, 11.59], [-4.37, 9.26, 11.59], [2.18, 3.09, 13.77], [-4.37, 7.72, 13.77], [-6.55, 6.18, 13.77], [0.0, 6.18, 15.95], [2.18, 4.63, 15.95], [0.0, 3.09, 15.95], [2.18, 3.09, 18.14], [0.0, 1.54, 18.14], [-6.55, 6.18, 18.14], [0.0, 0.0, 20.32], [2.18, 4.63, 20.32], [0.0, 3.09, 20.32], [-6.55, 9.27, 22.5], [0.0, 1.54, 22.5], [-6.55, 6.18, 22.5], [-0.01, 0.0, 24.67], [2.18, 4.63, 24.66], [-0.02, 3.11, 24.67], [2.14, 3.08, 26.81], [-0.03, 1.57, 26.85], [-6.6, 6.21, 26.8], [-0.08, 0.04, 29.05], [2.22, 4.69, 28.94], [0.07, 3.05, 29.09], [-4.37, 12.21, 7.38], [-2.18, 4.55, 7.38], [0.0, 9.09, 7.02], [-2.18, 3.08, 9.37], [-0.0, 7.71, 9.42], [2.18, 6.2, 9.45], [0.0, 6.18, 11.61], [-2.19, 4.63, 11.59], [0.0, 3.09, 11.59], [-2.18, 3.09, 13.77], [0.0, 1.54, 13.77], [2.18, 6.18, 13.77], [-4.37, 6.18, 15.95], [-2.18, 4.63, 15.95], [0.0, 9.27, 15.95], [-2.18, 3.09, 18.14], [0.0, 7.72, 18.14], [2.18, 6.18, 18.14], [0.0, 6.18, 20.32], [-2.18, 4.63, 20.32], [0.0, 9.27, 20.32], [-2.18, 3.09, 22.5], [0.0, 7.72, 22.5], [2.18, 6.18, 22.5], [-0.01, 6.19, 24.7], [-2.18, 4.66, 24.72], [-4.35, 3.1, 24.69], [-2.19, 3.12, 26.96], [0.02, 7.77, 26.88], [2.17, 6.22, 26.8], [0.25, 6.18, 29.22], [-2.26, 4.66, 29.11], [-0.25, 9.23, 29.1], [-3.84, 7.19, 48.4], [-4.02, 5.0, 49.03], [-3.09, 4.34, 46.96], [-5.24, 8.19, 46.85], [-4.16, 7.42, 44.9], [-4.13, 5.08, 44.95], [-3.09, 4.34, 42.97], [-5.25, 8.19, 42.97], [-4.18, 7.43, 41.01], [-4.15, 5.1, 41.01], [-3.09, 4.34, 39.05], [-5.25, 8.19, 39.05], [-4.18, 7.43, 37.1], [-4.15, 5.1, 37.1], [-3.11, 4.32, 35.12], [-5.17, 8.09, 35.07], [-4.09, 7.35, 33.06], [-4.15, 5.0, 33.1], [-2.99, 3.88, 31.33], [-5.1, 7.98, 31.0], [0.53, 4.11, 48.4], [0.35, 1.91, 49.03], [-7.45, 7.43, 46.96], [-0.87, 5.1, 46.85], [0.21, 4.33, 44.9], [0.24, 1.99, 44.95], [-7.45, 7.43, 42.97], [-0.88, 5.1, 42.97], [0.19, 4.34, 41.01], [0.21, 2.01, 41.01], [-7.45, 7.43, 39.05], [-0.88, 5.1, 39.05], [0.19, 4.34, 37.1], [0.21, 2.01, 37.1], [-7.42, 7.48, 35.14], [-0.92, 5.14, 35.13], [0.08, 4.42, 33.12], [0.24, 2.08, 33.22], [-7.48, 7.67, 31.18], [-1.04, 5.4, 31.2], [-1.65, 10.28, 48.4], [-1.83, 8.09, 49.03], [-0.9, 7.43, 46.96], [-3.06, 11.28, 46.85], [-1.98, 10.51, 44.9], [-1.95, 8.17, 44.95], [-0.9, 7.43, 42.97], [-3.06, 11.27, 42.97], [-1.99, 10.52, 41.01], [-1.97, 8.19, 41.01], [-0.9, 7.43, 39.05], [-3.06, 11.27, 39.05], [-1.99, 10.52, 37.1], [-1.97, 8.19, 37.1], [-0.9, 7.47, 35.13], [-3.09, 11.33, 35.15], [-2.09, 10.69, 33.13], [-2.0, 8.36, 33.21], [-0.66, 7.72, 31.43], [-3.21, 11.47, 31.15], [2.72, 7.19, 48.4], [2.54, 5.0, 49.03], [-5.27, 10.52, 46.96], [1.31, 8.19, 46.85], [2.39, 7.42, 44.9], [2.42, 5.08, 44.95], [-5.27, 10.52, 42.97], [1.31, 8.19, 42.97], [2.38, 7.43, 41.01], [2.4, 5.1, 41.01], [-5.27, 10.52, 39.05], [1.31, 8.19, 39.05], [2.38, 7.43, 37.1], [2.4, 5.1, 37.1], [-5.25, 10.42, 35.18], [1.33, 8.16, 35.13], [2.5, 7.24, 33.29], [2.37, 4.92, 33.27], [-5.48, 10.56, 31.18], [1.67, 7.71, 31.22]], "largest_force_eV_per_A": 0.014}, "notes_on_the_results": {"warnings": ["Alone, the slab of TiPtSn has states deep in its gap, as a face that isn't fully reconstructed does. Its bare levels, the dipole and the work may therefore be far from a real surface's, and so may the line-up where the crystals hardly bond."]}, "run_times": ["structure search with the learned potential PET-MAD and D3 (179 atoms): 296 s on 16 vCPUs (AMD EPYC).", "r²SCAN+rVV10 potentials and edges of a bulk crystal in our DFT code, 2 runs (2 to 3 atoms): 5 to 12 s each on 16 vCPUs (AMD EPYC).", "HSE06 band edges of a bulk crystal in our DFT code, 2 runs (2 to 3 atoms): 4 to 8 s each on 16 vCPUs (AMD EPYC).", "r²SCAN+rVV10 relaxation of a slab in our DFT code, 3 runs (80 to 179 atoms): 32 to 310 s each on 16 vCPUs (AMD EPYC, Intel Xeon).", "r²SCAN+rVV10 single point of a slab in our DFT code, 3 runs (80 to 179 atoms): 43 to 248 s each on 16 vCPUs (AMD EPYC, Intel Xeon)."]}